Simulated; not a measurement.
{"property": "ideal shear strength", "host": "SiC", "host_structure": "zinc-blende", "load": "shear on (1 1 1) along [1 1 -2]", "series": ["Ideal strengths of zinc-blende SiC", "The ideal strength of zinc-blende crystals in shear on (1 1 1) along [1 1 -2]"], "definition": "The crystal's (1 1 1) planes, whose normal is z, are sheared evenly towards [1 1 -2], which is x, with its atoms and the other five stresses relaxed. The ideal strength is the first peak of the true stress against the engineering strain, along a path that keeps the cell's periodicity and the symmetry that the load leaves. It is an upper bound for a crystal with no defects, and real ones usually fail far below it.", "method": "r²SCAN, PBEsol and RPBE each relaxed the crystal and followed its own path, in VASP 6.6.1 (a patched build), in a cell of 2 atoms with 13,824 k-points and Gaussian smearing of 0.1 eV. All values are from plane waves to 600 eV and the PAW datasets Si and C_GW_new. Stresses were corrected for the basis's Pulay stress. An optimiser of ours relaxed whatever the load's symmetry leaves free, until what was left should change the stress by about 1% or 0.02 GPa, though a point, even the peak, can be some 6% high where the crystal is about to give way. The highest point was then nudged, within that symmetry, and relaxed again more tightly. A fall of under 2% or 0.03 GPa isn't counted as a peak. The peak is the highest calculated point, so its strain can be off by half a step, and its stress can be about 2% low. HSE06 is a single point at r²SCAN's peak, on 343 k-points. Its stress is the slope of its energy along that path, with r²SCAN's change to the finer mesh added, so it only estimates its own peak. The runs had no spin, and at the highest stress a start from parallel moments found no lower state. r²SCAN's path was tested near its highest stress, and further back if it was unstable there. The test took the phonons by finite displacements (Phonopy), at the 16 wavevectors of a supercell of 32 atoms with 108 k-points, and long waves in every direction from the elastic constants under that stress. It misses instabilities at other wavevectors, and any that has healed by that strain. Wavevectors are in the conventional cell's reciprocal vectors. Gaps are those on the k-mesh. There is no spin–orbit coupling, zero-point motion or temperature.", "known_errors": "On the cases calculated so far, the main method missed its check against published measurements, most of them taken from abstracts or at second hand: a crystal's lowest limit in shear differed from the stress at an indenter's first pop-in by 38% (1.9 GPa) at the median of 22 crystals, and was the higher in 12, and the order was right in 83% of the pairs whose measurements differ by over 30%. In a sample of cases, a finer k-mesh with less smearing moved most peaks by under 1%, but several metals' by up to 7%. Where a curve pauses, the mesh can also decide whether that pause counts as the first peak, and so change the value severalfold. Single points in a second code, our DFT code, on the same structures gave most peak stresses within 2%, and all over 1 GPa within 6%. Where PBEsol's peak was estimated in the same way as HSE06's, as a test, it missed that functional's own by 1% at the median, but by over 10% in a few cases.", "doubts": ["Some of these results are doubtful; see the notes after them."], "peak_stress_GPa": {"r2SCAN": 33.1, "PBEsol": 26.3, "RPBE": 27.9, "HSE06": 31.3}, "agreement": "The methods span 6.8 GPa, or 23% of their mean size.", "strain_at_the_peak_percent": {"r2SCAN": 45.5, "PBEsol": 42.0, "RPBE": 45.5}, "how_the_path_ends": {"r2SCAN, PBEsol and RPBE": "The stress passes through a smooth peak."}, "earlier_instability": "In r²SCAN no tested phonon or long wave is clearly unstable at a strain of 38.5%, where the stress is 97% of its highest.", "peak_stress_over_modulus_under_this_load_r2SCAN": 0.199, "unstrained_crystal": {"space_group": "F-43m (216)", "conventional_cell_to_which_the_indices_refer": {"r2SCAN": {"a_ang": 4.355}, "PBEsol": {"a_ang": 4.359}, "RPBE": {"a_ang": 4.399}}, "modulus_under_this_load_from_the_elastic_constants_r2SCAN_GPa": 166, "the_same_from_a_parabola_through_the_path's_first_three_points_r2SCAN_GPa": 166, "structure_r2SCAN": {"cell_ang": [[-0.889, 1.54, 2.514], [-0.889, -1.54, 2.514], [1.778, 0.0, 2.514]], "atoms_ang": ["Si 0.000 0.000 0.000", "C 0.000 0.000 1.886"]}}, "path_r2SCAN": {"columns": ["strain_percent", "stress_GPa", "energy_meV_per_atom", "volume_change_percent", "strain_along_z_percent", "the_Si–C_bond_that_stretches_most_ang", "gap_eV"], "rows": ["0.0 | 0.0 | 0.0 | 0.0 | 0.0 | 1.886 | 1.72", "1.4 | 2.27 | 1.0 | 0.0 | 0.0 | 1.886 | 1.59", "3.5 | 5.49 | 6.3 | 0.0 | 0.0 | 1.887 | 1.4", "7.0 | 10.3 | 24.4 | -0.1 | 0.1 | 1.89 | 1.08", "10.5 | 14.5 | 52.9 | -0.2 | 0.1 | 1.894 | 0.77", "14.0 | 18.1 | 90.6 | -0.4 | 0.1 | 1.9 | 0.47", "17.5 | 21.1 | 136.2 | -0.8 | 0.0 | 1.907 | 0.19", "21.0 | 23.8 | 188.6 | -1.1 | -0.1 | 1.916 | 0.0", "24.5 | 26.1 | 247.0 | -1.6 | -0.2 | 1.925 | 0.0", "28.0 | 28.0 | 310.3 | -2.1 | -0.3 | 1.935 | 0.0", "31.5 | 29.7 | 377.4 | -2.7 | -0.5 | 1.947 | 0.0", "35.0 | 31.1 | 447.6 | -3.3 | -0.6 | 1.96 | 0.0", "38.5 | 32.2 | 520.2 | -4.0 | -0.7 | 1.973 | 0.0", "42.0 | 33.0 | 594.5 | -4.7 | -1.0 | 1.987 | 0.0", "45.5 | 33.1 | 668.9 | -5.7 | -1.3 | 1.997 | 0.0", "49.0 | 32.6 | 741.9 | -6.9 | -1.7 | 2.008 | 0.0", "52.5 | 29.4 | 809.6 | -9.0 | -2.4 | 2.008 | 0.0"]}, "tests_of_stability_r2SCAN": {"columns": ["strain_percent", "lowest_phonon", "stiffness_of_the_softest_long_wave_GPa"], "rows": ["38.5 | 7.37 THz at q = (0, 0.5, -0.5) | 20.3"]}, "path_PBEsol_strain_percent_and_stress_GPa": "0.0 0.0; 1.4 2.05; 3.5 4.94; 7.0 9.24; 10.5 12.9; 14.0 16.0; 17.5 18.6; 21.0 20.6; 24.5 22.4; 28.0 23.7; 31.5 24.8; 35.0 25.7; 38.5 26.3; 42.0 26.3; 45.5 26.1; 49.0 24.7", "path_RPBE_strain_percent_and_stress_GPa": "0.0 0.0; 1.4 2.06; 3.5 4.96; 7.0 9.32; 10.5 13.1; 14.0 16.3; 17.5 19.0; 21.0 21.2; 24.5 23.1; 28.0 24.6; 31.5 25.8; 35.0 26.8; 38.5 27.5; 42.0 27.8; 45.5 27.9; 49.0 27.3", "at_the_highest_stress_r2SCAN": {"space_group": "Cm (8)", "stresses_xx_yy_zz_yz_xz_xy_GPa_tension_positive": [0.02, 0.02, 0.04, 0.0, 33.1, 0.0], "bonds_in_the_cell_with_their_lengths_unstrained_and_here_ang": ["1 Si–C: 1.89 to 2.00", "1 Si–C: 1.89 to 1.98", "2 Si–C: 1.89 to 1.85"], "structure": {"cell_ang": [[0.323, 1.592, 2.483], [0.323, -1.592, 2.483], [2.786, 0.0, 2.483]], "atoms_ang": ["Si -0.042 0.000 0.050", "C 0.900 0.000 1.812"]}}, "gaps_there_on_HSE06's_mesh_eV": {"HSE06": 0.0, "r2SCAN": 0.0}, "notes_on_the_results": {"doubts": ["The peak is far out, so a distortion that the path forbids may well set in much earlier."]}, "run_times": ["r²SCAN relaxation of the crystal, in VASP (2 atoms): 84 s on 16 vCPUs (Intel Xeon).", "r²SCAN relaxations along the path, in VASP, 2 runs (2 atoms): 1,267 to 1,407 s each on 16 vCPUs (AMD EPYC).", "r²SCAN single point at the peak, and a trial of moments, in VASP (2 atoms): 646 s on 16 vCPUs (AMD EPYC).", "HSE06 single point at the peak, in VASP (2 atoms): 142 s on 32 vCPUs (AMD EPYC).", "r²SCAN single point at the peak, in VASP (2 atoms): 17 s on 16 vCPUs (AMD EPYC).", "r²SCAN phonons and stiffness of the unstrained crystal, in VASP (32 atoms): 985 s on 32 vCPUs (AMD EPYC).", "r²SCAN phonons and stiffness of the strained crystal, in VASP (32 atoms): 2,076 s on 32 vCPUs (Intel Xeon).", "PBEsol relaxation of the crystal, in VASP (2 atoms): 13 s on 16 vCPUs (AMD EPYC).", "PBEsol relaxations along the path, in VASP (2 atoms): 1,163 s on 16 vCPUs (AMD EPYC).", "RPBE relaxation of the crystal, in VASP (2 atoms): 18 s on 16 vCPUs (AMD EPYC).", "RPBE relaxations along the path, in VASP (2 atoms): 1,267 s on 16 vCPUs (AMD EPYC)."]}